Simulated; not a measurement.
{"formula": "AgBi6O4(AsO4)4", "space_group": "P-1", "property": "Bader charges", "method": {"name": "r²SCAN, with Bader's analysis of the density", "program": "our DFT code", "known_error": "In our tests on over 100 crystals, our DFT code's and VASP's mean charges of an element differed by 0.01 e in the median, and by about 0.3 e at most, in perchlorates, where our DFT code's match a calculation with all the electrons."}, "notes": ["Sites are numbered by element in the order of the structure's list, and are given only where an element's atoms differ by 0.05 e or more.", "A Bader charge is not an oxidation state: in a salt it's usually smaller, and in an alloy it also counts how the atoms share the space.", "Our own script averages the atoms' charges, and gives any maximum of the density on a bond between two like atoms of a non-metal or metalloid to those atoms.", "The values leave out spin–orbit coupling.", "The remaining notes are on the crystal's structure and ground state.", "r²SCAN can choose the wrong magnetic order, or give one to a crystal that really has none."], "caution": "The crystal's structure or ground state is in some doubt; see the notes after the results.", "structure": {"cell": {"a": 7.044, "b": 7.672, "c": 9.48, "alpha": 105.56, "beta": 95.73, "gamma": 111.47}, "sites": [["Ag", "1a", 0, 0, 0], ["Bi", "2i", 0.1985, 0.7146, 0.6749], ["Bi", "2i", 0.3475, 0.1354, 0.5144], ["Bi", "2i", 0.4275, 0.7819, 0.0697], ["As", "2i", 0.0607, 0.2643, 0.7696], ["As", "2i", 0.3438, 0.393, 0.243], ["O", "2i", 0.0698, 0.8162, 0.4115], ["O", "2i", 0.1062, 0.2162, 0.2363], ["O", "2i", 0.094, 0.8262, 0.117], ["O", "2i", 0.1584, 0.5152, 0.8333], ["O", "2i", 0.2499, 0.1768, 0.7581], ["O", "2i", 0.3491, 0.9059, 0.8914], ["O", "2i", 0.3736, 0.3454, 0.0648], ["O", "2i", 0.3442, 0.6192, 0.313], ["O", "2i", 0.4487, 0.9638, 0.6257], ["O", "2i", 0.4624, 0.6163, 0.6409]], "relaxed_in": "r²SCAN", "starting_structure": "a guess, made by putting other elements into another crystal's structure, and relaxing or resizing it with learned potentials"}, "values": {"mean_charges_e": {"Ag": 1.07, "Bi": 2.03, "As": 2.8, "O": -1.22}, "charges_of_unlike_sites_e": {"Bi1": 2.0, "Bi2": 2.0, "Bi3": 2.1, "O1": -1.26, "O2": -1.18, "O3": -1.16, "O4": -1.24, "O5": -1.25, "O6": -1.2, "O7": -1.24, "O8": -1.23, "O9": -1.22, "O10": -1.26}, "mean_basin_volumes_Å3": {"Ag": 15.8, "Bi": 19.0, "As": 7.8, "O": 14.4}}, "ground_state": {"method": "r²SCAN", "program": "our DFT code", "energy_above_hull_meV_per_atom": 0, "magnetic_order": "ferromagnetic", "kind_of_order_is_decided_in_this_method": false}, "notes_on_the_results": {"notes": ["The remaining notes are on the crystal's structure and ground state.", "The magnetic order is undecided, since the lowest states are too close to rank with confidence. The spins lie 7.0 Å or more apart and hardly couple, so they would be paramagnetic at all but the lowest temperatures.", "The gap depends on the order: in r²SCAN and on the same k-points, another state, with opposed spins and no net moment, has a gap that is 0.09 eV wider.", "Without a U, the gap in r²SCAN of a compound with moments on an open d shell can be several times too narrow."]}, "run_times": {"this_property": ["Our DFT code, r²SCAN single point with Bader charges (31 atoms, 96 k-points, spin-polarised): 73 s on 16 vCPUs (AMD EPYC)."]}}